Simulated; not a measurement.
{"formula": "Ta3WSe8", "space_group": "Cm", "property": "plasma frequency and Fermi velocity", "method": {"name": "r²SCAN+rVV10", "program": "The DFT code and BoltzTraP2 26.3.1", "known_error": "In our tests on 28 metals, its plasma frequencies missed the measured ones by 13% in the median and were mostly too high, most of all in the magnets Fe and FeSn, at 1.7 and 2.6 times the measured."}, "notes": ["BoltzTraP2 interpolated the bands from 637 irreducible k-points. The sums over the Fermi surface are at 300 K, without spin–orbit coupling. The plasma frequency is Drude's, unscreened. All electrons are taken to have one mean free path λ, which isn't calculated. Correlations that make electrons heavier are left out.", "These are the figures of the magnetic order that is given, and can change much with that order."], "caution": "Some of these results are doubtful; see the notes after them.", "values": {"plasma_frequency_eV": 1.05, "rms_fermi_velocity_1e5_m_per_s": 2.33, "resistivity_times_mean_free_path_1e-16_ohm_m2": 117, "lowest_plasma_frequency_eV": 0.8, "highest_plasma_frequency_eV": 1.29, "resistivity_times_mean_free_path_along_best_axis_1e-16_ohm_m2": 92.2, "resistivity_times_mean_free_path_along_worst_axis_1e-16_ohm_m2": 187, "spin_polarisation_of_current_percent": 62}, "structure": {"cell": {"a": 13.106, "b": 3.414, "c": 11.817, "beta": 98.62}, "sites": [["Ta", "2a", 0, 0, 0], ["Ta", "2a", 0.0018, 0, 0.4787], ["Ta", "2a", 0.5015, 0, 0.7346], ["W", "2a", 0.5006, 0, 0.2332], ["Se", "2a", 0.1309, 0, 0.1797], ["Se", "2a", 0.1299, 0, 0.6713], ["Se", "2a", 0.3727, 0, 0.3773], ["Se", "2a", 0.3747, 0, 0.8827], ["Se", "2a", 0.626, 0, 0.9255], ["Se", "2a", 0.6302, 0, 0.419], ["Se", "2a", 0.8694, 0, 0.1368], ["Se", "2a", 0.873, 0, 0.6282]], "relaxed_in": "r²SCAN+rVV10", "starting_structure": "a guess, made by putting other elements into another crystal's structure, and relaxing or resizing it with learned potentials"}, "ground_state": {"method": "r²SCAN+rVV10", "program": "dft", "energy_above_hull_meV_per_atom": 4, "magnetic_order": "ferromagnetic", "kind_of_order_is_decided_in_this_method": false}, "notes_on_the_results": {"notes": ["The plasma frequency is 1.29 eV along c, 1.02 along b and 0.80 normal to the bc plane, with a root mean square of 1.05.", "The resistivity times λ is 92.2 × 10⁻¹⁶ Ω m² along c, 106 along b and 187 normal to the bc plane, with a harmonic mean of 117.", "The mean plasma frequency is 0.95 eV for the majority spin and 0.46 eV for the minority spin, which add in squares. In these sums the two spins have 0.12 and 0.05 states per eV and atom, with root-mean-square velocities of 2.53 and 1.81 × 10⁵ m/s. With one relaxation time, the current's spin polarisation is 62%, in favour of the majority spin.", "In this method it has few carriers, whose number rests on a slight overlap of the bands, so these figures are only rough.", "The remaining notes are on the crystal's structure and ground state.", "The magnetic order is undecided, since the lowest states are too close to rank with confidence. DFT often gives a metal weak moments that the real one lacks, so this one's may not be real."]}, "run_times": {"this_property": ["r²SCAN+rVV10 single point with band energies, 5 runs (12 atoms, 400 k-points, spin-polarised): from 62 s (bands at 88 k-points) to 2.9 min (bands at 637 k-points) on 16 vCPUs (AMD EPYC), summing to 9.6 min.", "BoltzTraP2, band interpolation and Boltzmann transport, 3 runs (12 atoms, 8 bands): from 3 s (88 irreducible k-points) to 5 s (637 irreducible k-points) on 4 vCPUs (AMD EPYC), summing to 11 s.", "Together these used 2.6 vCPU-hours."]}}